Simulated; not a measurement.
{"series": "Thermal ALD from Ir(acac)3 and O2 and then H2", "what_changes": "the film or its face", "about": "These values are gathered from the members' own records, and the series may have further members that aren't given here. A pair of members is compared in the methods that have both. The methods disagree on it if two put it in opposite orders, each by more than any stated margin, and it's otherwise too close to tell if one is within that margin. Signs are counted likewise. A percentage is null where the mean size is within the margin. Agreement between methods doesn't show that they're right.", "quantities": [{"quantity": "the lowest temperature at which the film grows, limited or not, in K", "methods_and_checks": ["Our own mean-field simulations of thermal ALD on one face of the film, every 25 °C from 50 to 650 °C, with rate constants from plane-wave DFT: rev-vdW-DF2's structures and vibrations, and each functional's single points. Doses are 10 Pa of the precursor for 2 s and 100 Pa of each co-reactant for 10 s. optB88-vdW is close kin to rev-vdW-DF2, and RPBE has no dispersion, which can give a molecule a false barrier to landing. The model has only the film's own surface and buries free carbon only where a quantity says so, so it can miss the decomposition that ends a real window. It assumes that by-products never return, so that an uphill cycle can run, that a dose of Si or B limits itself, and that just one layer of a compound film can react in a cycle, and mixes freely. It also assumes that H and a co-reactant's own species don't crowd the precursor's, though in DFT's layers they do. Many windows rest on that, so a note gives rev-vdW-DF2's value with shared crowding where it differs. Each cycle has its own list of steps, whose choice can change a carbon-bearing precursor's growth hundreds of times, and decide whether there is any. A full layer can jam, since a step's products need their whole size in it, which can give a false lack of growth. Growth can be very sensitive to those sizes: making one residue 7% smaller cut one cycle's a hundredfold, and giving fragments that differ only in H their own sizes, in place of one, moved some onsets by over 200 K, in several functionals alike. Growth counts as the film's where it's near its composition, the precursor doesn't go on depositing with its residues, and no one foreign solid stays favoured, with over one atom a nm² of its foreign elements on the face, through all the doses (in unlimited growth, the precursor's) of the last cycle, or of most of the last ones where they swing. One usually is after some dose, so a real film may be impure. Growth doesn't count as self-limited where a longer dose of the precursor, or of a co-reactant with Al or Zn, was found to raise the deposit steeply, to several layers. All four functionals put every checked deposition from a halide, a carbonyl or RuO4 too far uphill, by about half of its enthalpy's mean size, so a lack of growth, or etching, may be false even where they agree. This model missed our pass mark against published processes (70% of each outcome right, and temperatures within 50 K, better than guessing their median and 75% in order). So did an earlier version, whose cases guided its changes. It ran at its own doses, on flat faces, and is fitted to no case, but wasn't built blind to any. Growth counted, self-limited or not, at any temperature that the paper tried, unless one foreign solid stayed favoured. The figures are rev-vdW-DF2's. Its new cases are too few for a pass. Of 6 processes that grew the metal, it grew it in 3, but all of those are just old cases with one more dose. In 6 that grew an oxide or a nitride, it grew no metal, but nothing else either. For 7 precursors, its temperatures of decomposition were a mean 219 K from the published ones (42% of the absolute temperature; +162 K with its sign), or 120 K (23%; +40 K) if their carbon can become graphite, against 85 K for guessing their median. Many of the published ones are only upper bounds, and one is disputed. On the old cases, which are no test of the changes, it grew the metal in 19 of the 24 that did (RPBE in 4, and rev-vdW-DF2 in 2 if every adsorbate crowds every other), and wrongly in 3 of the 11 that didn't. It was off by 78 K (16%; +58 K) in 18 lowest reported temperatures of growth, against 47 K for guessing, and by 267 K (50%; +255 K) in 8 of decomposition, or 126 K (24%; +37 K) with graphite, against 86 K. Temperatures outside 50 to 650 °C count as those ends, and without graphite 9 of the 15 precursors didn't decompose below 650 °C. Most of the processes that grew the metal burn the ligands of Ru, Rh or Ir, and none confirms the model's growth from a chloride, or of a silicide or an aluminide. The model also missed our pass mark on published processes for Co, Cu, Ni, Pt, W and four nitrides, with no silicide or aluminide among them. They were listed beforehand, but the model was then changed after runs on closely related cycles, and a few weren't calculated. In rev-vdW-DF2 it grew the metal in 13 of 15 that did (7 if every adsorbate crowds every other, and 4 in RPBE), though two of those were only a Cu precursor's own decomposition. The count stayed at 13 until more of nitrogen's steps were added, which made it 14, but that came after these results had been seen, so the gain is no test. It grew the metal in just 2 of 12 more that had been set aside as poorer tests. It grew a conducting nitride in 2 of 10 that did, and only from 450 °C. Of 28 that gave an oxide, another nitride or nothing, it wrongly grew the conductor in 11 (4 with that crowding), and nothing in 14. With O₂ or O₃ as the only co-reactant, all 12 processes of Co, Cu, Ni and W really gave oxides, but it gave the metal in 7. It was off by a mean 122 K (23% of the absolute temperature; +89 K with its sign) in 11 lowest reported temperatures of growth, most of all on the nitrides, against 79 K for guessing their median. In 11 temperatures of decomposition, many only bounds and none on Cu or Ni, it was off by 264 K (51%; +264 K), or 135 K (26%; +84 K) with graphite, against 66 K. Those figures count as 650 °C the 2 that didn't grow below that, and the 7 that didn't decompose (1 with graphite)."], "members": [{"member": "Ir(100)", "note": "None up to 923 K in RPBE. Perhaps lower in rev-vdW-DF2. With shared crowding, 448 K. At 200 °C rev-vdW-DF2 favours solid C after Ir(acac)3, by 0.67 eV an atom; and IrO2 after O2, by 0.51 eV an atom. The model keeps such atoms on top, for another dose to remove, so a real film may be less pure, or that solid. The precursor's carbon has no sink in the model's main runs, so any that stays shuts the face, and limits the growth by assumption. A lack of deposition by the precursor alone, or a window's upper end, is therefore no sign that it's stable. In the other limit, if its carbon can also become graphite with no barrier, which may be too easy, the precursor alone first goes on depositing at 250 °C in rev-vdW-DF2. Only bare C atoms and chains become graphite, so any other fragments can jam the face, and delay that by over 100 K. IrO2 or IrO3 leaves as fast as its vapour pressure in the model allows at 325 to 650 °C in rev-vdW-DF2; 500 to 650 °C in r²SCAN+rVV10; 350 to 650 °C in optB88-vdW. That rate is an upper bound, and the pressure can be several powers of ten off, so any etching, onset or end of growth there is unsure. Up to 400 °C the film is etched as IrO3 in only some functionals (375 to 400 °C in rev-vdW-DF2; 400 °C in optB88-vdW; 50 to 400 °C in RPBE), so that may be their error. At 50 °C that gas's vapour pressure is about 1e-21 Pa in rev-vdW-DF2, 1e-30 Pa in r²SCAN+rVV10, 1e-22 Pa in optB88-vdW and 1e2 Pa in RPBE. Near or below the simulated amounts of C*, DFT's layers rebuild the face or react, so their saturation is unsure, and a real face may go on reacting.", "rev-vdW-DF2": 323.0, "r²SCAN+rVV10": 373.0, "optB88-vdW": 348.0}, {"member": "Ir(111)", "note": "None up to 923 K in RPBE. With shared crowding, 498 K. At 250 °C rev-vdW-DF2 favours solid C after Ir(acac)3, by 0.86 eV an atom; and IrO2 after O2, by 0.46 eV an atom. The model keeps such atoms on top, for another dose to remove, so a real film may be less pure, or that solid. The precursor's carbon has no sink in the model's main runs, so any that stays shuts the face, and limits the growth by assumption. A lack of deposition by the precursor alone, or a window's upper end, is therefore no sign that it's stable. In the other limit, if its carbon can also become graphite with no barrier, which may be too easy, the precursor alone first goes on depositing at 225 °C in rev-vdW-DF2. Only bare C atoms and chains become graphite, so any other fragments can jam the face, and delay that by over 100 K. IrO2 or IrO3 leaves as fast as its vapour pressure in the model allows at 325 to 650 °C in rev-vdW-DF2; 500 to 650 °C in r²SCAN+rVV10; 325 to 650 °C in optB88-vdW. That rate is an upper bound, and the pressure can be several powers of ten off, so any etching, onset or end of growth there is unsure. Up to 400 °C the film is etched as IrO3 in only some functionals (375 to 400 °C in rev-vdW-DF2; 400 °C in optB88-vdW; 50 to 400 °C in RPBE), so that may be their error. At 50 °C that gas's vapour pressure is about 1e-21 Pa in rev-vdW-DF2, 1e-30 Pa in r²SCAN+rVV10, 1e-22 Pa in optB88-vdW and 1e2 Pa in RPBE.", "rev-vdW-DF2": 423.0, "r²SCAN+rVV10": 398.0, "optB88-vdW": 448.0}, {"member": "Ir(211)", "note": "None up to 923 K in RPBE. With shared crowding, 473 K. At 250 °C rev-vdW-DF2 favours solid C after Ir(acac)3, by 0.72 eV an atom; and IrO2 after O2, by 0.47 eV an atom. The model keeps such atoms on top, for another dose to remove, so a real film may be less pure, or that solid. In the model all sites are alike, and each fragment and top has the best place that was found, so on this face every site can act as the step's edge, and the terraces have no paths of their own. The precursor's carbon has no sink in the model's main runs, so any that stays shuts the face, and limits the growth by assumption. A lack of deposition by the precursor alone, or a window's upper end, is therefore no sign that it's stable. In the other limit, if its carbon can also become graphite with no barrier, which may be too easy, the precursor alone first goes on depositing at 250 °C in rev-vdW-DF2. Only bare C atoms and chains become graphite, so any other fragments can jam the face, and delay that by over 100 K. IrO2 or IrO3 leaves as fast as its vapour pressure in the model allows at 325 to 650 °C in rev-vdW-DF2; 500 to 650 °C in r²SCAN+rVV10; 325 to 650 °C in optB88-vdW. That rate is an upper bound, and the pressure can be several powers of ten off, so any etching, onset or end of growth there is unsure. Up to 400 °C the film is etched as IrO3 in only some functionals (375 to 400 °C in rev-vdW-DF2; 400 °C in optB88-vdW; 100 to 400 °C in RPBE), so that may be their error. At 100 °C that gas's vapour pressure is about 1e-16 Pa in rev-vdW-DF2, 1e-25 Pa in r²SCAN+rVV10, 1e-17 Pa in optB88-vdW and 1e3 Pa in RPBE.", "rev-vdW-DF2": 398.0, "r²SCAN+rVV10": 398.0, "optB88-vdW": 448.0}], "agreement": {"margin": 25.0, "all methods": {"on_each_member's_sign": {"agree": 3, "disagree": 0}, "on_each_pair's_order": {"agree": 0, "disagree": 0, "too_close_to_tell": 3}}, "r²SCAN+rVV10 against rev-vdW-DF2": {"on_each_member's_sign": {"agree": 3, "disagree": 0}, "on_each_pair's_order": {"agree": 0, "disagree": 0, "too_close_to_tell": 3}, "mean_difference": 8.33, "mean_absolute_difference_as_percent_of_the_mean_size": 6.6, "mean_absolute_difference_in_changes_between_members_as_percent_of_their_mean_size": 75.0}, "optB88-vdW against rev-vdW-DF2": {"on_each_member's_sign": {"agree": 3, "disagree": 0}, "on_each_pair's_order": {"agree": 2, "disagree": 0, "too_close_to_tell": 1}, "mean_difference": 33.3, "mean_absolute_difference_as_percent_of_the_mean_size": 8.7, "mean_absolute_difference_in_changes_between_members_as_percent_of_their_mean_size": 25.0}}}, {"quantity": "the lowest temperature at which one dose of the precursor by itself leaves a C atom a nm² in broken ligands, in K", "methods_and_checks": ["Our own mean-field simulations of thermal ALD on one face of the film, every 25 °C from 50 to 650 °C, with rate constants from plane-wave DFT: rev-vdW-DF2's structures and vibrations, and each functional's single points. Doses are 10 Pa of the precursor for 2 s and 100 Pa of each co-reactant for 10 s. optB88-vdW is close kin to rev-vdW-DF2, and RPBE has no dispersion, which can give a molecule a false barrier to landing. The model has only the film's own surface and buries free carbon only where a quantity says so, so it can miss the decomposition that ends a real window. It assumes that by-products never return, so that an uphill cycle can run, that a dose of Si or B limits itself, and that just one layer of a compound film can react in a cycle, and mixes freely. It also assumes that H and a co-reactant's own species don't crowd the precursor's, though in DFT's layers they do. Many windows rest on that, so a note gives rev-vdW-DF2's value with shared crowding where it differs. Each cycle has its own list of steps, whose choice can change a carbon-bearing precursor's growth hundreds of times, and decide whether there is any. A full layer can jam, since a step's products need their whole size in it, which can give a false lack of growth. Growth can be very sensitive to those sizes: making one residue 7% smaller cut one cycle's a hundredfold, and giving fragments that differ only in H their own sizes, in place of one, moved some onsets by over 200 K, in several functionals alike. Growth counts as the film's where it's near its composition, the precursor doesn't go on depositing with its residues, and no one foreign solid stays favoured, with over one atom a nm² of its foreign elements on the face, through all the doses (in unlimited growth, the precursor's) of the last cycle, or of most of the last ones where they swing. One usually is after some dose, so a real film may be impure. Growth doesn't count as self-limited where a longer dose of the precursor, or of a co-reactant with Al or Zn, was found to raise the deposit steeply, to several layers. All four functionals put every checked deposition from a halide, a carbonyl or RuO4 too far uphill, by about half of its enthalpy's mean size, so a lack of growth, or etching, may be false even where they agree. This model missed our pass mark against published processes (70% of each outcome right, and temperatures within 50 K, better than guessing their median and 75% in order). So did an earlier version, whose cases guided its changes. It ran at its own doses, on flat faces, and is fitted to no case, but wasn't built blind to any. Growth counted, self-limited or not, at any temperature that the paper tried, unless one foreign solid stayed favoured. The figures are rev-vdW-DF2's. Its new cases are too few for a pass. Of 6 processes that grew the metal, it grew it in 3, but all of those are just old cases with one more dose. In 6 that grew an oxide or a nitride, it grew no metal, but nothing else either. For 7 precursors, its temperatures of decomposition were a mean 219 K from the published ones (42% of the absolute temperature; +162 K with its sign), or 120 K (23%; +40 K) if their carbon can become graphite, against 85 K for guessing their median. Many of the published ones are only upper bounds, and one is disputed. On the old cases, which are no test of the changes, it grew the metal in 19 of the 24 that did (RPBE in 4, and rev-vdW-DF2 in 2 if every adsorbate crowds every other), and wrongly in 3 of the 11 that didn't. It was off by 78 K (16%; +58 K) in 18 lowest reported temperatures of growth, against 47 K for guessing, and by 267 K (50%; +255 K) in 8 of decomposition, or 126 K (24%; +37 K) with graphite, against 86 K. Temperatures outside 50 to 650 °C count as those ends, and without graphite 9 of the 15 precursors didn't decompose below 650 °C. Most of the processes that grew the metal burn the ligands of Ru, Rh or Ir, and none confirms the model's growth from a chloride, or of a silicide or an aluminide. The model also missed our pass mark on published processes for Co, Cu, Ni, Pt, W and four nitrides, with no silicide or aluminide among them. They were listed beforehand, but the model was then changed after runs on closely related cycles, and a few weren't calculated. In rev-vdW-DF2 it grew the metal in 13 of 15 that did (7 if every adsorbate crowds every other, and 4 in RPBE), though two of those were only a Cu precursor's own decomposition. The count stayed at 13 until more of nitrogen's steps were added, which made it 14, but that came after these results had been seen, so the gain is no test. It grew the metal in just 2 of 12 more that had been set aside as poorer tests. It grew a conducting nitride in 2 of 10 that did, and only from 450 °C. Of 28 that gave an oxide, another nitride or nothing, it wrongly grew the conductor in 11 (4 with that crowding), and nothing in 14. With O₂ or O₃ as the only co-reactant, all 12 processes of Co, Cu, Ni and W really gave oxides, but it gave the metal in 7. It was off by a mean 122 K (23% of the absolute temperature; +89 K with its sign) in 11 lowest reported temperatures of growth, most of all on the nitrides, against 79 K for guessing their median. In 11 temperatures of decomposition, many only bounds and none on Cu or Ni, it was off by 264 K (51%; +264 K), or 135 K (26%; +84 K) with graphite, against 66 K. Those figures count as 650 °C the 2 that didn't grow below that, and the 7 that didn't decompose (1 with graphite)."], "members": [{"member": "Ir(100)", "note": "None up to 923 K in RPBE. Perhaps lower in rev-vdW-DF2, r²SCAN+rVV10 and optB88-vdW. The precursor's carbon has no sink in the model's main runs, so any that stays shuts the face, and limits the growth by assumption. A lack of deposition by the precursor alone, or a window's upper end, is therefore no sign that it's stable. In the other limit, if its carbon can also become graphite with no barrier, which may be too easy, the precursor alone first goes on depositing at 250 °C in rev-vdW-DF2. Only bare C atoms and chains become graphite, so any other fragments can jam the face, and delay that by over 100 K. Near or below the simulated amounts of C*, DFT's layers rebuild the face or react, so their saturation is unsure, and a real face may go on reacting.", "rev-vdW-DF2": 323.0, "r²SCAN+rVV10": 323.0, "optB88-vdW": 323.0}, {"member": "Ir(111)", "note": "None up to 923 K in RPBE. Perhaps lower in rev-vdW-DF2, r²SCAN+rVV10 and optB88-vdW. The precursor's carbon has no sink in the model's main runs, so any that stays shuts the face, and limits the growth by assumption. A lack of deposition by the precursor alone, or a window's upper end, is therefore no sign that it's stable. In the other limit, if its carbon can also become graphite with no barrier, which may be too easy, the precursor alone first goes on depositing at 225 °C in rev-vdW-DF2. Only bare C atoms and chains become graphite, so any other fragments can jam the face, and delay that by over 100 K.", "rev-vdW-DF2": 323.0, "r²SCAN+rVV10": 323.0, "optB88-vdW": 323.0}, {"member": "Ir(211)", "note": "None up to 923 K in RPBE. Perhaps lower in rev-vdW-DF2, r²SCAN+rVV10 and optB88-vdW. In the model all sites are alike, and each fragment and top has the best place that was found, so on this face every site can act as the step's edge, and the terraces have no paths of their own. The precursor's carbon has no sink in the model's main runs, so any that stays shuts the face, and limits the growth by assumption. A lack of deposition by the precursor alone, or a window's upper end, is therefore no sign that it's stable. In the other limit, if its carbon can also become graphite with no barrier, which may be too easy, the precursor alone first goes on depositing at 250 °C in rev-vdW-DF2. Only bare C atoms and chains become graphite, so any other fragments can jam the face, and delay that by over 100 K.", "rev-vdW-DF2": 323.0, "r²SCAN+rVV10": 323.0, "optB88-vdW": 323.0}], "agreement": {"margin": 25.0, "all methods": {"on_each_member's_sign": {"agree": 3, "disagree": 0}, "on_each_pair's_order": {"agree": 0, "disagree": 0, "too_close_to_tell": 3}}, "r²SCAN+rVV10 against rev-vdW-DF2": {"on_each_member's_sign": {"agree": 3, "disagree": 0}, "on_each_pair's_order": {"agree": 0, "disagree": 0, "too_close_to_tell": 3}, "mean_difference": 0.0, "mean_absolute_difference_as_percent_of_the_mean_size": 0.0, "mean_absolute_difference_in_changes_between_members_as_percent_of_their_mean_size": null}, "optB88-vdW against rev-vdW-DF2": {"on_each_member's_sign": {"agree": 3, "disagree": 0}, "on_each_pair's_order": {"agree": 0, "disagree": 0, "too_close_to_tell": 3}, "mean_difference": 0.0, "mean_absolute_difference_as_percent_of_the_mean_size": 0.0, "mean_absolute_difference_in_changes_between_members_as_percent_of_their_mean_size": null}}}, {"quantity": "the lowest temperature at which the precursor by itself goes on depositing if its carbon can also become graphite with no barrier, in K", "methods_and_checks": ["Our own mean-field simulations of thermal ALD on one face of the film, every 25 °C from 50 to 650 °C, with rate constants from plane-wave DFT: rev-vdW-DF2's structures and vibrations, and each functional's single points. Doses are 10 Pa of the precursor for 2 s and 100 Pa of each co-reactant for 10 s. optB88-vdW is close kin to rev-vdW-DF2, and RPBE has no dispersion, which can give a molecule a false barrier to landing. The model has only the film's own surface and buries free carbon only where a quantity says so, so it can miss the decomposition that ends a real window. It assumes that by-products never return, so that an uphill cycle can run, that a dose of Si or B limits itself, and that just one layer of a compound film can react in a cycle, and mixes freely. It also assumes that H and a co-reactant's own species don't crowd the precursor's, though in DFT's layers they do. Many windows rest on that, so a note gives rev-vdW-DF2's value with shared crowding where it differs. Each cycle has its own list of steps, whose choice can change a carbon-bearing precursor's growth hundreds of times, and decide whether there is any. A full layer can jam, since a step's products need their whole size in it, which can give a false lack of growth. Growth can be very sensitive to those sizes: making one residue 7% smaller cut one cycle's a hundredfold, and giving fragments that differ only in H their own sizes, in place of one, moved some onsets by over 200 K, in several functionals alike. Growth counts as the film's where it's near its composition, the precursor doesn't go on depositing with its residues, and no one foreign solid stays favoured, with over one atom a nm² of its foreign elements on the face, through all the doses (in unlimited growth, the precursor's) of the last cycle, or of most of the last ones where they swing. One usually is after some dose, so a real film may be impure. Growth doesn't count as self-limited where a longer dose of the precursor, or of a co-reactant with Al or Zn, was found to raise the deposit steeply, to several layers. All four functionals put every checked deposition from a halide, a carbonyl or RuO4 too far uphill, by about half of its enthalpy's mean size, so a lack of growth, or etching, may be false even where they agree. This model missed our pass mark against published processes (70% of each outcome right, and temperatures within 50 K, better than guessing their median and 75% in order). So did an earlier version, whose cases guided its changes. It ran at its own doses, on flat faces, and is fitted to no case, but wasn't built blind to any. Growth counted, self-limited or not, at any temperature that the paper tried, unless one foreign solid stayed favoured. The figures are rev-vdW-DF2's. Its new cases are too few for a pass. Of 6 processes that grew the metal, it grew it in 3, but all of those are just old cases with one more dose. In 6 that grew an oxide or a nitride, it grew no metal, but nothing else either. For 7 precursors, its temperatures of decomposition were a mean 219 K from the published ones (42% of the absolute temperature; +162 K with its sign), or 120 K (23%; +40 K) if their carbon can become graphite, against 85 K for guessing their median. Many of the published ones are only upper bounds, and one is disputed. On the old cases, which are no test of the changes, it grew the metal in 19 of the 24 that did (RPBE in 4, and rev-vdW-DF2 in 2 if every adsorbate crowds every other), and wrongly in 3 of the 11 that didn't. It was off by 78 K (16%; +58 K) in 18 lowest reported temperatures of growth, against 47 K for guessing, and by 267 K (50%; +255 K) in 8 of decomposition, or 126 K (24%; +37 K) with graphite, against 86 K. Temperatures outside 50 to 650 °C count as those ends, and without graphite 9 of the 15 precursors didn't decompose below 650 °C. Most of the processes that grew the metal burn the ligands of Ru, Rh or Ir, and none confirms the model's growth from a chloride, or of a silicide or an aluminide. The model also missed our pass mark on published processes for Co, Cu, Ni, Pt, W and four nitrides, with no silicide or aluminide among them. They were listed beforehand, but the model was then changed after runs on closely related cycles, and a few weren't calculated. In rev-vdW-DF2 it grew the metal in 13 of 15 that did (7 if every adsorbate crowds every other, and 4 in RPBE), though two of those were only a Cu precursor's own decomposition. The count stayed at 13 until more of nitrogen's steps were added, which made it 14, but that came after these results had been seen, so the gain is no test. It grew the metal in just 2 of 12 more that had been set aside as poorer tests. It grew a conducting nitride in 2 of 10 that did, and only from 450 °C. Of 28 that gave an oxide, another nitride or nothing, it wrongly grew the conductor in 11 (4 with that crowding), and nothing in 14. With O₂ or O₃ as the only co-reactant, all 12 processes of Co, Cu, Ni and W really gave oxides, but it gave the metal in 7. It was off by a mean 122 K (23% of the absolute temperature; +89 K with its sign) in 11 lowest reported temperatures of growth, most of all on the nitrides, against 79 K for guessing their median. In 11 temperatures of decomposition, many only bounds and none on Cu or Ni, it was off by 264 K (51%; +264 K), or 135 K (26%; +84 K) with graphite, against 66 K. Those figures count as 650 °C the 2 that didn't grow below that, and the 7 that didn't decompose (1 with graphite)."], "members": [{"member": "Ir(100)", "note": "No temperature can be given in RPBE. With shared crowding, 498 K. The precursor's carbon has no sink in the model's main runs, so any that stays shuts the face, and limits the growth by assumption. A lack of deposition by the precursor alone, or a window's upper end, is therefore no sign that it's stable. In the other limit, if its carbon can also become graphite with no barrier, which may be too easy, the precursor alone first goes on depositing at 250 °C in rev-vdW-DF2. Only bare C atoms and chains become graphite, so any other fragments can jam the face, and delay that by over 100 K. Near or below the simulated amounts of C*, DFT's layers rebuild the face or react, so their saturation is unsure, and a real face may go on reacting.", "rev-vdW-DF2": 523.0, "r²SCAN+rVV10": 548.0, "optB88-vdW": 523.0}, {"member": "Ir(111)", "note": "No temperature can be given in RPBE. The precursor's carbon has no sink in the model's main runs, so any that stays shuts the face, and limits the growth by assumption. A lack of deposition by the precursor alone, or a window's upper end, is therefore no sign that it's stable. In the other limit, if its carbon can also become graphite with no barrier, which may be too easy, the precursor alone first goes on depositing at 225 °C in rev-vdW-DF2. Only bare C atoms and chains become graphite, so any other fragments can jam the face, and delay that by over 100 K.", "rev-vdW-DF2": 498.0, "r²SCAN+rVV10": 548.0, "optB88-vdW": 498.0}, {"member": "Ir(211)", "note": "No temperature can be given in RPBE. In the model all sites are alike, and each fragment and top has the best place that was found, so on this face every site can act as the step's edge, and the terraces have no paths of their own. The precursor's carbon has no sink in the model's main runs, so any that stays shuts the face, and limits the growth by assumption. A lack of deposition by the precursor alone, or a window's upper end, is therefore no sign that it's stable. In the other limit, if its carbon can also become graphite with no barrier, which may be too easy, the precursor alone first goes on depositing at 250 °C in rev-vdW-DF2. Only bare C atoms and chains become graphite, so any other fragments can jam the face, and delay that by over 100 K.", "rev-vdW-DF2": 523.0, "r²SCAN+rVV10": 548.0, "optB88-vdW": 498.0}], "agreement": {"margin": 25.0, "all methods": {"on_each_member's_sign": {"agree": 3, "disagree": 0}, "on_each_pair's_order": {"agree": 0, "disagree": 0, "too_close_to_tell": 3}}, "r²SCAN+rVV10 against rev-vdW-DF2": {"on_each_member's_sign": {"agree": 3, "disagree": 0}, "on_each_pair's_order": {"agree": 0, "disagree": 0, "too_close_to_tell": 3}, "mean_difference": 33.3, "mean_absolute_difference_as_percent_of_the_mean_size": 6.5, "mean_absolute_difference_in_changes_between_members_as_percent_of_their_mean_size": null}, "optB88-vdW against rev-vdW-DF2": {"on_each_member's_sign": {"agree": 3, "disagree": 0}, "on_each_pair's_order": {"agree": 0, "disagree": 0, "too_close_to_tell": 3}, "mean_difference": -8.33, "mean_absolute_difference_as_percent_of_the_mean_size": 1.6, "mean_absolute_difference_in_changes_between_members_as_percent_of_their_mean_size": null}}}, {"quantity": "the width of the film's window of self-limited growth up to 400 °C, in K (25 for each temperature in it)", "methods_and_checks": ["Our own mean-field simulations of thermal ALD on one face of the film, every 25 °C from 50 to 650 °C, with rate constants from plane-wave DFT: rev-vdW-DF2's structures and vibrations, and each functional's single points. Doses are 10 Pa of the precursor for 2 s and 100 Pa of each co-reactant for 10 s. optB88-vdW is close kin to rev-vdW-DF2, and RPBE has no dispersion, which can give a molecule a false barrier to landing. The model has only the film's own surface and buries free carbon only where a quantity says so, so it can miss the decomposition that ends a real window. It assumes that by-products never return, so that an uphill cycle can run, that a dose of Si or B limits itself, and that just one layer of a compound film can react in a cycle, and mixes freely. It also assumes that H and a co-reactant's own species don't crowd the precursor's, though in DFT's layers they do. Many windows rest on that, so a note gives rev-vdW-DF2's value with shared crowding where it differs. Each cycle has its own list of steps, whose choice can change a carbon-bearing precursor's growth hundreds of times, and decide whether there is any. A full layer can jam, since a step's products need their whole size in it, which can give a false lack of growth. Growth can be very sensitive to those sizes: making one residue 7% smaller cut one cycle's a hundredfold, and giving fragments that differ only in H their own sizes, in place of one, moved some onsets by over 200 K, in several functionals alike. Growth counts as the film's where it's near its composition, the precursor doesn't go on depositing with its residues, and no one foreign solid stays favoured, with over one atom a nm² of its foreign elements on the face, through all the doses (in unlimited growth, the precursor's) of the last cycle, or of most of the last ones where they swing. One usually is after some dose, so a real film may be impure. Growth doesn't count as self-limited where a longer dose of the precursor, or of a co-reactant with Al or Zn, was found to raise the deposit steeply, to several layers. All four functionals put every checked deposition from a halide, a carbonyl or RuO4 too far uphill, by about half of its enthalpy's mean size, so a lack of growth, or etching, may be false even where they agree. This model missed our pass mark against published processes (70% of each outcome right, and temperatures within 50 K, better than guessing their median and 75% in order). So did an earlier version, whose cases guided its changes. It ran at its own doses, on flat faces, and is fitted to no case, but wasn't built blind to any. Growth counted, self-limited or not, at any temperature that the paper tried, unless one foreign solid stayed favoured. The figures are rev-vdW-DF2's. Its new cases are too few for a pass. Of 6 processes that grew the metal, it grew it in 3, but all of those are just old cases with one more dose. In 6 that grew an oxide or a nitride, it grew no metal, but nothing else either. For 7 precursors, its temperatures of decomposition were a mean 219 K from the published ones (42% of the absolute temperature; +162 K with its sign), or 120 K (23%; +40 K) if their carbon can become graphite, against 85 K for guessing their median. Many of the published ones are only upper bounds, and one is disputed. On the old cases, which are no test of the changes, it grew the metal in 19 of the 24 that did (RPBE in 4, and rev-vdW-DF2 in 2 if every adsorbate crowds every other), and wrongly in 3 of the 11 that didn't. It was off by 78 K (16%; +58 K) in 18 lowest reported temperatures of growth, against 47 K for guessing, and by 267 K (50%; +255 K) in 8 of decomposition, or 126 K (24%; +37 K) with graphite, against 86 K. Temperatures outside 50 to 650 °C count as those ends, and without graphite 9 of the 15 precursors didn't decompose below 650 °C. Most of the processes that grew the metal burn the ligands of Ru, Rh or Ir, and none confirms the model's growth from a chloride, or of a silicide or an aluminide. The model also missed our pass mark on published processes for Co, Cu, Ni, Pt, W and four nitrides, with no silicide or aluminide among them. They were listed beforehand, but the model was then changed after runs on closely related cycles, and a few weren't calculated. In rev-vdW-DF2 it grew the metal in 13 of 15 that did (7 if every adsorbate crowds every other, and 4 in RPBE), though two of those were only a Cu precursor's own decomposition. The count stayed at 13 until more of nitrogen's steps were added, which made it 14, but that came after these results had been seen, so the gain is no test. It grew the metal in just 2 of 12 more that had been set aside as poorer tests. It grew a conducting nitride in 2 of 10 that did, and only from 450 °C. Of 28 that gave an oxide, another nitride or nothing, it wrongly grew the conductor in 11 (4 with that crowding), and nothing in 14. With O₂ or O₃ as the only co-reactant, all 12 processes of Co, Cu, Ni and W really gave oxides, but it gave the metal in 7. It was off by a mean 122 K (23% of the absolute temperature; +89 K with its sign) in 11 lowest reported temperatures of growth, most of all on the nitrides, against 79 K for guessing their median. In 11 temperatures of decomposition, many only bounds and none on Cu or Ni, it was off by 264 K (51%; +264 K), or 135 K (26%; +84 K) with graphite, against 66 K. Those figures count as 650 °C the 2 that didn't grow below that, and the 7 that didn't decompose (1 with graphite)."], "members": [{"member": "Ir(100)", "note": "With shared crowding, 200 K. The precursor's own deposition leaves 200 K of rev-vdW-DF2's window if its carbon can also become graphite with no barrier. At 200 °C rev-vdW-DF2 favours solid C after Ir(acac)3, by 0.67 eV an atom; and IrO2 after O2, by 0.51 eV an atom. The model keeps such atoms on top, for another dose to remove, so a real film may be less pure, or that solid. The precursor's carbon has no sink in the model's main runs, so any that stays shuts the face, and limits the growth by assumption. A lack of deposition by the precursor alone, or a window's upper end, is therefore no sign that it's stable. In the other limit, if its carbon can also become graphite with no barrier, which may be too easy, the precursor alone first goes on depositing at 250 °C in rev-vdW-DF2. Only bare C atoms and chains become graphite, so any other fragments can jam the face, and delay that by over 100 K. IrO2 or IrO3 leaves as fast as its vapour pressure in the model allows at 325 to 650 °C in rev-vdW-DF2; 500 to 650 °C in r²SCAN+rVV10; 350 to 650 °C in optB88-vdW. That rate is an upper bound, and the pressure can be several powers of ten off, so any etching, onset or end of growth there is unsure. Up to 400 °C the film is etched as IrO3 in only some functionals (375 to 400 °C in rev-vdW-DF2; 400 °C in optB88-vdW; 50 to 400 °C in RPBE), so that may be their error. At 50 °C that gas's vapour pressure is about 1e-21 Pa in rev-vdW-DF2, 1e-30 Pa in r²SCAN+rVV10, 1e-22 Pa in optB88-vdW and 1e2 Pa in RPBE. Near or below the simulated amounts of C*, DFT's layers rebuild the face or react, so their saturation is unsure, and a real face may go on reacting.", "rev-vdW-DF2": 325.0, "r²SCAN+rVV10": 325.0, "optB88-vdW": 300.0, "RPBE": 0.0}, {"member": "Ir(111)", "note": "With shared crowding, 125 K. The precursor's own deposition leaves 100 K of rev-vdW-DF2's window if its carbon can also become graphite with no barrier. At 250 °C rev-vdW-DF2 favours solid C after Ir(acac)3, by 0.86 eV an atom; and IrO2 after O2, by 0.46 eV an atom. The model keeps such atoms on top, for another dose to remove, so a real film may be less pure, or that solid. The precursor's carbon has no sink in the model's main runs, so any that stays shuts the face, and limits the growth by assumption. A lack of deposition by the precursor alone, or a window's upper end, is therefore no sign that it's stable. In the other limit, if its carbon can also become graphite with no barrier, which may be too easy, the precursor alone first goes on depositing at 225 °C in rev-vdW-DF2. Only bare C atoms and chains become graphite, so any other fragments can jam the face, and delay that by over 100 K. IrO2 or IrO3 leaves as fast as its vapour pressure in the model allows at 325 to 650 °C in rev-vdW-DF2; 500 to 650 °C in r²SCAN+rVV10; 325 to 650 °C in optB88-vdW. That rate is an upper bound, and the pressure can be several powers of ten off, so any etching, onset or end of growth there is unsure. Up to 400 °C the film is etched as IrO3 in only some functionals (375 to 400 °C in rev-vdW-DF2; 400 °C in optB88-vdW; 50 to 400 °C in RPBE), so that may be their error. At 50 °C that gas's vapour pressure is about 1e-21 Pa in rev-vdW-DF2, 1e-30 Pa in r²SCAN+rVV10, 1e-22 Pa in optB88-vdW and 1e2 Pa in RPBE.", "rev-vdW-DF2": 200.0, "r²SCAN+rVV10": 300.0, "optB88-vdW": 200.0, "RPBE": 0.0}, {"member": "Ir(211)", "note": "With shared crowding, 175 K. The precursor's own deposition leaves 125 K of rev-vdW-DF2's window if its carbon can also become graphite with no barrier. At 250 °C rev-vdW-DF2 favours solid C after Ir(acac)3, by 0.72 eV an atom; and IrO2 after O2, by 0.47 eV an atom. The model keeps such atoms on top, for another dose to remove, so a real film may be less pure, or that solid. In the model all sites are alike, and each fragment and top has the best place that was found, so on this face every site can act as the step's edge, and the terraces have no paths of their own. The precursor's carbon has no sink in the model's main runs, so any that stays shuts the face, and limits the growth by assumption. A lack of deposition by the precursor alone, or a window's upper end, is therefore no sign that it's stable. In the other limit, if its carbon can also become graphite with no barrier, which may be too easy, the precursor alone first goes on depositing at 250 °C in rev-vdW-DF2. Only bare C atoms and chains become graphite, so any other fragments can jam the face, and delay that by over 100 K. IrO2 or IrO3 leaves as fast as its vapour pressure in the model allows at 325 to 650 °C in rev-vdW-DF2; 500 to 650 °C in r²SCAN+rVV10; 325 to 650 °C in optB88-vdW. That rate is an upper bound, and the pressure can be several powers of ten off, so any etching, onset or end of growth there is unsure. Up to 400 °C the film is etched as IrO3 in only some functionals (375 to 400 °C in rev-vdW-DF2; 400 °C in optB88-vdW; 100 to 400 °C in RPBE), so that may be their error. At 100 °C that gas's vapour pressure is about 1e-16 Pa in rev-vdW-DF2, 1e-25 Pa in r²SCAN+rVV10, 1e-17 Pa in optB88-vdW and 1e3 Pa in RPBE.", "rev-vdW-DF2": 250.0, "r²SCAN+rVV10": 300.0, "optB88-vdW": 225.0, "RPBE": 0.0}], "agreement": {"margin": 25.0, "all methods but RPBE": {"on_each_member's_sign": {"agree": 3, "disagree": 0}, "on_each_pair's_order": {"agree": 0, "disagree": 0, "too_close_to_tell": 3}}, "all methods": {"on_each_member's_sign": {"agree": 0, "disagree": 0, "too_close_to_tell": 3}, "on_each_pair's_order": {"agree": 0, "disagree": 0, "too_close_to_tell": 3}}, "r²SCAN+rVV10 against rev-vdW-DF2": {"on_each_member's_sign": {"agree": 3, "disagree": 0}, "on_each_pair's_order": {"agree": 0, "disagree": 0, "too_close_to_tell": 3}, "mean_difference": 50.0, "mean_absolute_difference_as_percent_of_the_mean_size": 19.4, "mean_absolute_difference_in_changes_between_members_as_percent_of_their_mean_size": 80.0}, "optB88-vdW against rev-vdW-DF2": {"on_each_member's_sign": {"agree": 3, "disagree": 0}, "on_each_pair's_order": {"agree": 2, "disagree": 0, "too_close_to_tell": 1}, "mean_difference": -16.7, "mean_absolute_difference_as_percent_of_the_mean_size": 6.5, "mean_absolute_difference_in_changes_between_members_as_percent_of_their_mean_size": 20.0}, "RPBE against rev-vdW-DF2": {"on_each_member's_sign": {"agree": 0, "disagree": 0, "too_close_to_tell": 3}, "on_each_pair's_order": {"agree": 0, "disagree": 0, "too_close_to_tell": 3}, "mean_difference": -258.0, "mean_absolute_difference_as_percent_of_the_mean_size": 100.0, "mean_absolute_difference_in_changes_between_members_as_percent_of_their_mean_size": 100.0}}}]}